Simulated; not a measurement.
{"property": "binding of a point defect to a dislocation", "host": "Mo", "host_structure": "bcc", "dislocation": "1/2⟨111⟩ edge dislocation", "burgers_vector": "1/2⟨111⟩, 2.71 Å long", "line": "⟨112⟩", "glide_plane": "{110}", "defect": "Pd in place of Mo", "series": ["Substitutes for Mo, and its vacancy, at the 1/2⟨111⟩ edge dislocation in Mo, by defect", "Pd in place of Mo at the dislocations of Mo, by dislocation", "Substitutional Pd at the 1/2⟨111⟩ edge dislocation in bcc elements, by host"], "definition": "The defect's energy in the perfect crystal less that at its best place found at the core, each over the same cell without it, so that a positive value means attraction. The defect is defined by the atoms added and removed, and may take any shape.", "cell": "A periodic cell of 609 atoms, 7.7 Å long along the line, has two straight dislocations of opposite sign. Each lies 24 Å from the nearest other, and the cell was strained to cancel its mean normal stresses across the line, which leaves shear stresses of up to 0.1 GPa. One dislocation takes the defect.", "method": "Plane-wave PAW DFT in our DFT code, at 0 K, with no vibrations or spin–orbit coupling. Every run has a cutoff of 330 eV (the middle of its fade, and below the program's default for many elements) and Gaussian smearing of 0.25 eV. PBEsol relaxed the structures, at its own lattice. The values in r²SCAN and RPBE are single points on those, scaled to each one's own volume. Each supercell's energy follows our DFT code's search for lower electronic states, magnetic ones included. The reference is a perfect supercell of 216 atoms with the same length along the line. Forces are under 0.02 eV/Å, with the atoms over 11 Å across the line from the defect held, on a 1×1×2 k-mesh that is shifted by a quarter step. Half-shifted meshes of 2×2×8 and 3×3×8 in the two cells, run from the same moments with no new search, change PBEsol's binding by +0.09 eV, which is added to each method's value. They also decide between places within 0.08 eV.", "search": "At the core the learned potential PET-MAD made 48 relaxations, from unlike sites and from random leaps. DFT relaxed 6 structures: the lowest of those and some sites picked for their strain or bonding. The perfect crystal was searched likewise, with 1 in DFT.", "known_errors": "This kind of calculation narrowly missed its check against measurements. r²SCAN gave 9 of 13 bindings within a factor of 1.5 (median error 18%), while H in Al, N in Fe, O in Ta and Ag in Al were 36 to 70% too weak. Differences between like cases had 13 of 16 signs right, but a median error of 53%, where 50% was allowed. That covers only the hosts Al, Fe, Ni, Cu, Ag, Ta and W. In a test with embedded-atom potentials, this cell bound a vacancy 6% more strongly in W and 2% more strongly in Fe than a cell over twice as wide. In 5 DFT repeats, a line at least half as long again changed the binding by 0.015 eV (3%) on average. In 11 random cases, a search twice as wide and from another seed changed none by over 0.03 eV (3%). On nine bindings in Al, Cu, Mo and W, eight of them in smaller cells, r²SCAN in VASP differed by 0.012 eV (2%) on average, and by at most 0.035 eV (9%). On 27 in Al, Nb and Ta it differed by 0.029 eV (4%) on average, and most for Fe, whose moments differed too: by 0.12 eV (14%) in Ta, and by 0.23 eV in Nb, where our DFT code found no binding. In 58 tests of r²SCAN, PBEsol and RPBE on small cells, these settings gave forces within 0.5% of those at 600 eV with the default cores.", "binding_energy_eV": {"PBEsol": 0.98, "r²SCAN": 1.03, "RPBE": 0.91}, "agreement": "All find attraction. They span 0.12 eV, or 12% of their mean size.", "by_place": {"about": "PBEsol's binding at each unlike place that it relaxed, on the relaxations' mesh, plus the finer meshes' change of the best place's binding. So the other rows can be 0.1 eV off.", "columns": ["x from the core's middle (Å)", "y", "the clean site's volume (% over the crystal's)", "nearest atoms", "binding (eV)"], "rows": [[-0.2, -0.7, -3.3, "12 Mo at 2.51–3.00 Å", 0.98], [0.7, -0.7, -3.4, "12 Mo at 2.52–3.02 Å", 0.95], [0.3, 1.8, 15.5, "12 Mo at 2.67–3.30 Å", 0.84], [-1.9, -0.6, -2.7, "12 Mo at 2.52–3.10 Å", 0.77], [-0.2, -2.9, -4.9, "14 Mo at 2.64–3.11 Å", 0.11], [-4.7, -13.9, 0.0, "14 Mo at 2.75–3.11 Å", -0.03, "between the dislocations"]]}, "structures_in_PBEsol": {"about": "Of the main states. Atoms are given in Å from the guest, with z along the line, and at the core y normal to {110}. The crystal's nearest neighbours are 2.71 Å apart. A Löwdin charge depends on its basis, and suits only a comparison of the two places.", "clean_core": {"atoms_unlike_the_crystal's_by_common_neighbour_analysis_in_7.67_ang_of_line": {"other": 12}}, "at_the_core": {"ang_from_the_core's_middle": 0.7, "side": "the extra half-plane's (compressed)", "clean_site's_Voronoi_volume_percent_over_the_crystal's": -3.3, "nearest_atoms": "12 Mo at 2.51–3.00 Å", "ang_off_its_site": 0.05, "host_atoms_that_moved_over_0.3_bonds": 0, "Lowdin_charge_e": 0.3, "moment_added_to_the_cell_muB": 0.0, "atoms": ["Pd 0.00 0.00 0.00", "Mo -2.50 0.20 -0.10", "Mo 2.51 0.19 0.11", "Mo -0.87 -2.19 1.29", "Mo 0.87 -2.19 -1.29", "Mo 0.82 0.06 2.63", "Mo -0.81 0.07 -2.64", "Mo 0.61 2.36 1.30", "Mo -0.65 2.36 -1.29", "Mo 1.61 0.09 -2.40", "Mo -1.61 0.10 2.41", "Mo -1.71 -2.11 -1.27", "Mo 1.71 -2.12 1.28", "Mo 2.72 2.48 -1.21", "Mo -2.74 2.49 1.22"]}, "in_the_perfect_crystal": {"nearest_atoms": "14 Mo at 2.76–3.08 Å", "ang_off_its_site": 0.01, "host_atoms_that_moved_over_0.3_bonds": 0, "Lowdin_charge_e": 0.27, "moment_added_to_the_cell_muB": 0.0, "atoms": ["Pd 0.00 0.00 0.00", "Mo 0.92 -2.25 -1.31", "Mo 2.76 0.00 0.01", "Mo 0.92 0.00 2.61", "Mo -0.92 -2.26 1.31", "Mo -0.92 2.26 1.30", "Mo -2.76 0.01 -0.01", "Mo -0.92 0.00 -2.61", "Mo 0.92 2.26 -1.31", "Mo -1.78 0.00 2.49", "Mo 1.78 0.01 -2.50", "Mo 1.78 -2.17 1.26", "Mo -1.78 -2.17 -1.26", "Mo 1.78 2.18 1.25", "Mo -1.78 2.18 -1.26"]}}, "run_times": ["PBEsol relaxation of the host alone in the dipole's cell, with a search for lower electronic states, in our DFT code (609 atoms): 185 s on one H200.", "a search of a defect's sites and shapes, with the learned potential PET-MAD, 2 runs (216 to 609 atoms): 48 to 87 s each on 16 vCPUs (Intel Xeon).", "PBEsol relaxation of the defect in the dipole's cell, with a search for lower electronic states, in our DFT code, 4 runs (609 atoms): 166 to 174 s each on one H200.", "PBEsol relaxation of the defect in the dipole's cell, with a search for lower electronic states, in our DFT code, 2 runs (609 atoms): 164 to 165 s each on one H100.", "PBEsol single point of the host alone in the dipole's cell, on a finer mesh, in our DFT code (609 atoms): 98 s on one H100.", "PBEsol single point of the defect in the dipole's cell, on a finer mesh, in our DFT code (609 atoms): 91 s on one H200.", "PBEsol single point of the defect in the dipole's cell, on a finer mesh, in our DFT code (609 atoms): 99 s on one H100.", "r²SCAN single point of the defect in the dipole's cell, with a search for lower electronic states, in our DFT code (609 atoms): 345 s on one H100.", "r²SCAN single point of the host alone in the dipole's cell, with a search for lower electronic states, in our DFT code (609 atoms): 339 s on one H100.", "RPBE single point of the defect in the dipole's cell, with a search for lower electronic states, in our DFT code (609 atoms): 153 s on one H100.", "RPBE single point of the host alone in the dipole's cell, with a search for lower electronic states, in our DFT code (609 atoms): 151 s on one H200.", "PBEsol relaxation of the host alone in the perfect supercell, with a search for lower electronic states, in our DFT code (216 atoms): 730 s on 16 vCPUs (AMD EPYC).", "PBEsol relaxation of the defect in the perfect supercell, with a search for lower electronic states, in our DFT code (216 atoms): 1,175 s on 16 vCPUs (Intel Xeon).", "PBEsol single point of the host alone in the perfect supercell, on a finer mesh, in our DFT code (216 atoms): 25 s on one H200.", "PBEsol single point of the defect in the perfect supercell, on a finer mesh, in our DFT code (216 atoms): 25 s on one H200.", "r²SCAN single point of the defect in the perfect supercell, with a search for lower electronic states, in our DFT code (216 atoms): 2,590 s on 16 vCPUs (AMD EPYC).", "r²SCAN single point of the host alone in the perfect supercell, with a search for lower electronic states, in our DFT code (216 atoms): 1,361 s on 16 vCPUs (AMD EPYC).", "RPBE single point of the defect in the perfect supercell, with a search for lower electronic states, in our DFT code (216 atoms): 1,219 s on 16 vCPUs (AMD EPYC).", "RPBE single point of the host alone in the perfect supercell, with a search for lower electronic states, in our DFT code (216 atoms): 723 s on 16 vCPUs (AMD EPYC)."]}